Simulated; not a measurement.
{"formula": "BaLaPd2", "space_group": "P2_1/m", "property": "plasma frequency and Fermi velocity", "method": {"name": "r²SCAN", "program": "The DFT code and BoltzTraP2 26.3.1", "known_error": "In our tests on 28 metals, its plasma frequencies missed the measured ones by 13% in the median and were mostly too high, most of all in the magnets Fe and FeSn, at 1.7 and 2.6 times the measured."}, "notes": ["BoltzTraP2 interpolated the bands from 1940 irreducible k-points. The sums over the Fermi surface are at 300 K, without spin–orbit coupling. The plasma frequency is Drude's, unscreened. All electrons are taken to have one mean free path λ, which isn't calculated. Correlations that make electrons heavier are left out."], "caution": "The crystal's structure or ground state is in some doubt; see the notes after the results.", "values": {"plasma_frequency_eV": 3.7, "rms_fermi_velocity_1e5_m_per_s": 4.93, "resistivity_times_mean_free_path_1e-16_ohm_m2": 18.4, "lowest_plasma_frequency_eV": 3.16, "highest_plasma_frequency_eV": 4.21, "resistivity_times_mean_free_path_along_best_axis_1e-16_ohm_m2": 14.4, "resistivity_times_mean_free_path_along_worst_axis_1e-16_ohm_m2": 24.3}, "structure": {"cell": {"a": 6.105, "b": 4.649, "c": 8.414, "beta": 109.17}, "sites": [["Ba", "2e", 0.2315, 0.25, 0.4308], ["La", "2e", 0.2279, 0.25, 0.9354], ["Pd", "2e", 0.6484, 0.25, 0.2504], ["Pd", "2e", 0.678, 0.25, 0.8269]], "relaxed_in": "r²SCAN", "starting_structure": "a guess, made by putting other elements into another crystal's structure, and relaxing or resizing it with learned potentials"}, "ground_state": {"method": "r²SCAN", "program": "dft", "energy_above_hull_meV_per_atom": 0, "magnetic_order": "none"}, "notes_on_the_results": {"notes": ["The plasma frequency is 4.21 eV along b, 3.65 at 8° from [10−1] and 3.16 at 11° from [101], with a root mean square of 3.70. On their own k-mesh, these sums have 0.61 states per eV and atom at the Fermi level.", "The resistivity times λ is 14.4 × 10⁻¹⁶ Ω m² along b, 19.0 at 2° from [10−1] and 24.3 at 17° from [101], with a harmonic mean of 18.4.", "The remaining notes are on the crystal's structure and ground state.", "Learned potentials relaxed some other structures of this formula and put them higher, and DFT didn't calculate them, so one may still be lower."]}, "run_times": {"this_property": ["r²SCAN single point with band energies, 8 runs (8 atoms, 210 k-points): from 11 s (bands at 98 k-points) to 36 s (bands at 970 k-points) on 16 vCPUs (AMD EPYC), summing to 3.2 min.", "BoltzTraP2, band interpolation and Boltzmann transport, 4 runs (8 atoms, 4 bands): from 3 s (98 irreducible k-points) to 16 s (1,940 irreducible k-points) on 4 vCPUs (Intel Xeon), summing to 26 s.", "Together these used 52 vCPU-minutes."]}}